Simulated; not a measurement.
{"series": "O replaced by S, on bare rutile GeO₂(110)", "what_changes": "the coverage", "about": "These values are gathered from the members' own records, and the series may have further members that aren't given here. A pair of members is compared in the methods that have both. The methods disagree on it if two put it in opposite orders, each by more than any stated margin, and it's otherwise too close to tell if one is within that margin. Signs are counted likewise. A percentage is null where the mean size is within the margin. Agreement between methods doesn't show that they're right.", "quantities": [{"quantity": "the mean energy of O(surface) + H₂S(g) → S(surface) + H₂O(g), in eV", "methods_and_checks": ["r²SCAN+rVV10, on the lowest structures that a search on learned potentials and DFT's relaxations found. A mean or a change counts from the starting surface. RPBE, rev-vdW-DF2 and HSE06 are single points on the r²SCAN+rVV10 structures and lattice, and of those only rev-vdW-DF2 has dispersion. The cell keeps the untreated lattice, so a modified layer can be strained. Energies have no zero-point, thermal or spin–orbit terms, and none is a barrier. These values haven't been checked against measurements."], "members": [{"member": "0.9 per nm², or 1/6 for each (1×1) cell of the unreconstructed face", "note": "The added atoms lie on the surface, and break none of its back bonds.", "r²SCAN+rVV10": -0.01, "RPBE": 0.12, "rev-vdW-DF2": -0.04, "HSE06": -0.04}, {"member": "1.9 per nm², or 1/3 for each (1×1) cell of the unreconstructed face", "note": "The added atoms lie on the surface, and break none of its back bonds.", "r²SCAN+rVV10": 0.05, "RPBE": 0.17, "rev-vdW-DF2": 0.01, "HSE06": 0.02}, {"member": "2.8 per nm², or 1/2 for each (1×1) cell of the unreconstructed face", "note": "The added atoms lie on the surface, and break none of its back bonds.", "r²SCAN+rVV10": 0.13, "RPBE": 0.24, "rev-vdW-DF2": 0.09, "HSE06": 0.11}, {"member": "3.7 per nm², or 2/3 for each (1×1) cell of the unreconstructed face", "note": "Back bonds broken in the cell, besides those of the atoms that were exchanged: 2. Added atoms that lie beneath a neighbour: 0. Atoms other than H, N, O, S and halogens that lie over 1.2 Å from the starting places that they best match: 1 Ge (up to 5.0 Å; 1 lifted by over 1.5 Å, and at most 2.6). New bonds among the surface's own atoms: 1 Ge–O.", "r²SCAN+rVV10": 0.2, "RPBE": 0.04, "rev-vdW-DF2": 0.08, "HSE06": 0.09}, {"member": "5.6 per nm², or 1 for each (1×1) cell of the unreconstructed face", "note": "Back bonds broken in the cell, besides those of the atoms that were exchanged: 2. Added atoms that lie beneath a neighbour: 0. Atoms other than H, N, O, S and halogens that lie over 1.2 Å from the starting places that they best match: 1 Ge (up to 5.0 Å; 1 lifted by over 1.5 Å, and at most 2.6). New bonds among the surface's own atoms: 1 Ge–O.", "r²SCAN+rVV10": 0.07, "RPBE": 0.01, "rev-vdW-DF2": -0.03, "HSE06": 0.0}, {"member": "8.4 per nm², or 3/2 for each (1×1) cell of the unreconstructed face", "note": "Back bonds broken in the cell, besides those of the atoms that were exchanged: 2. Added atoms that lie beneath a neighbour: 2. Atoms other than H, N, O, S and halogens that lie over 1.2 Å from the starting places that they best match: 1 Ge (up to 4.7 Å; 1 lifted by over 1.5 Å, and at most 3.0).", "r²SCAN+rVV10": 0.17, "RPBE": 0.14, "rev-vdW-DF2": 0.06, "HSE06": 0.12}], "agreement": {"margin": 0.03, "all methods": {"on_each_member's_sign": {"agree": 3, "disagree": 1, "too_close_to_tell": 2}, "on_each_pair's_order": {"agree": 5, "disagree": 5, "too_close_to_tell": 5}}, "RPBE against r²SCAN+rVV10": {"on_each_member's_sign": {"agree": 4, "disagree": 0, "too_close_to_tell": 2}, "on_each_pair's_order": {"agree": 5, "disagree": 5, "too_close_to_tell": 5}, "mean_difference": 0.0183, "mean_absolute_difference_as_percent_of_the_mean_size": 96.8, "mean_absolute_difference_in_changes_between_members_as_percent_of_their_mean_size": 144.9}, "rev-vdW-DF2 against r²SCAN+rVV10": {"on_each_member's_sign": {"agree": 3, "disagree": 0, "too_close_to_tell": 3}, "on_each_pair's_order": {"agree": 10, "disagree": 0, "too_close_to_tell": 5}, "mean_difference": -0.0733, "mean_absolute_difference_as_percent_of_the_mean_size": 69.8, "mean_absolute_difference_in_changes_between_members_as_percent_of_their_mean_size": 49.0}, "HSE06 against r²SCAN+rVV10": {"on_each_member's_sign": {"agree": 3, "disagree": 0, "too_close_to_tell": 3}, "on_each_pair's_order": {"agree": 11, "disagree": 0, "too_close_to_tell": 4}, "mean_difference": -0.0517, "mean_absolute_difference_as_percent_of_the_mean_size": 49.2, "mean_absolute_difference_in_changes_between_members_as_percent_of_their_mean_size": 40.1}}}, {"quantity": "the rise of the vacuum level over the slab's inside, in eV", "methods_and_checks": [{"for": ["0.9 per nm², or 1/6 for each (1×1) cell of the unreconstructed face", "1.9 per nm², or 1/3 for each (1×1) cell of the unreconstructed face", "2.8 per nm², or 1/2 for each (1×1) cell of the unreconstructed face"], "about": "r²SCAN+rVV10, on the lowest structures that a search on learned potentials and DFT's relaxations found. A mean or a change counts from the starting surface. RPBE, rev-vdW-DF2 and HSE06 are single points on the r²SCAN+rVV10 structures and lattice, and of those only rev-vdW-DF2 has dispersion. The cell keeps the untreated lattice, so a modified layer can be strained. Energies have no zero-point, thermal or spin–orbit terms, and none is a barrier. These values haven't been checked against measurements."}, {"for": ["3.7 per nm², or 2/3 for each (1×1) cell of the unreconstructed face", "5.6 per nm², or 1 for each (1×1) cell of the unreconstructed face", "8.4 per nm², or 3/2 for each (1×1) cell of the unreconstructed face"], "about": "r²SCAN+rVV10, on the lowest structures that a search on learned potentials and DFT's relaxations found. A mean or a change counts from the starting surface. RPBE, rev-vdW-DF2 and HSE06 are single points on the r²SCAN+rVV10 structures and lattice, and of those only rev-vdW-DF2 has dispersion. The cell keeps the untreated lattice, so a modified layer can be strained. Energies have no zero-point, thermal or spin–orbit terms, and none is a barrier. These values haven't been checked against measurements. A rebuilt layer's shift of levels depends on the structure that its search ended in, which all the methods share. In 76 such layers a second search moved it by a mean 22% (0.24 eV) in r²SCAN+rVV10, and by up to 2 eV, with a change of sign. It moved 78 plain overlayers' shifts by a mean 4%, and seven of those by 0.05 to 0.5 eV."}], "members": [{"member": "0.9 per nm², or 1/6 for each (1×1) cell of the unreconstructed face", "r²SCAN+rVV10": 0.0, "RPBE": 0.01, "rev-vdW-DF2": -0.03, "HSE06": 0.0}, {"member": "1.9 per nm², or 1/3 for each (1×1) cell of the unreconstructed face", "r²SCAN+rVV10": -0.03, "RPBE": -0.02, "rev-vdW-DF2": -0.08, "HSE06": -0.04}, {"member": "2.8 per nm², or 1/2 for each (1×1) cell of the unreconstructed face", "r²SCAN+rVV10": -0.04, "RPBE": -0.03, "rev-vdW-DF2": -0.12, "HSE06": -0.06}, {"member": "3.7 per nm², or 2/3 for each (1×1) cell of the unreconstructed face", "r²SCAN+rVV10": -0.18, "RPBE": -0.1, "rev-vdW-DF2": -0.22, "HSE06": -0.18}, {"member": "5.6 per nm², or 1 for each (1×1) cell of the unreconstructed face", "r²SCAN+rVV10": -0.18, "RPBE": -0.1, "rev-vdW-DF2": -0.26, "HSE06": -0.2}, {"member": "8.4 per nm², or 3/2 for each (1×1) cell of the unreconstructed face", "r²SCAN+rVV10": 0.08, "RPBE": 0.16, "rev-vdW-DF2": -0.03, "HSE06": 0.09}], "agreement": {"margin": 0.03, "all methods": {"on_each_member's_sign": {"agree": 2, "disagree": 0, "too_close_to_tell": 4}, "on_each_pair's_order": {"agree": 11, "disagree": 0, "too_close_to_tell": 4}}, "RPBE against r²SCAN+rVV10": {"on_each_member's_sign": {"agree": 3, "disagree": 0, "too_close_to_tell": 3}, "on_each_pair's_order": {"agree": 12, "disagree": 0, "too_close_to_tell": 3}, "mean_difference": 0.045, "mean_absolute_difference_as_percent_of_the_mean_size": 52.9, "mean_absolute_difference_in_changes_between_members_as_percent_of_their_mean_size": 34.1}, "rev-vdW-DF2 against r²SCAN+rVV10": {"on_each_member's_sign": {"agree": 3, "disagree": 0, "too_close_to_tell": 3}, "on_each_pair's_order": {"agree": 11, "disagree": 0, "too_close_to_tell": 4}, "mean_difference": -0.065, "mean_absolute_difference_as_percent_of_the_mean_size": 76.5, "mean_absolute_difference_in_changes_between_members_as_percent_of_their_mean_size": 29.7}, "HSE06 against r²SCAN+rVV10": {"on_each_member's_sign": {"agree": 4, "disagree": 0, "too_close_to_tell": 2}, "on_each_pair's_order": {"agree": 12, "disagree": 0, "too_close_to_tell": 3}, "mean_difference": -0.00667, "mean_absolute_difference_as_percent_of_the_mean_size": 11.8, "mean_absolute_difference_in_changes_between_members_as_percent_of_their_mean_size": 11.9}}}]}